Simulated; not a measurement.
{"formula": "Fr2ReCl6", "space_group": "Fm-3m", "property": "altermagnetism and spin splitting", "method": {"name": "r²SCAN+rVV10", "program": "dft", "known_error": "Its classing of a given order agreed with a second analysis for all 137 antiferromagnets in our tests, so it is as sure as the calculated order and structure."}, "notes": ["The values leave out spin–orbit coupling.", "The remaining notes are on the crystal's structure and ground state.", "Nearly all the compounds of Fr from which the hull is built are copies of like elements' compounds, so a missing competing phase is likelier than usual.", "Without a U, the gap in r²SCAN+rVV10 of a compound with moments on an open d shell can be several times too narrow.", "With spin–orbit coupling a gap in r²SCAN+rVV10 is usually too narrow, so it needn't be nearer the real one than the gap without.", "The magnetic orders were compared without spin–orbit coupling, which is strong on Re, and can change which is lowest.", "r²SCAN+rVV10 can choose the wrong magnetic order, or give one to a crystal that really has none."], "values": {"is_altermagnet": false, "largest_spin_moment_within_a_sphere_μB": 1.83}, "structure": {"cell": {"a": 10.328}, "sites": [["Fr", "8c", 0.25, 0.25, 0.25], ["Re", "4a", 0, 0, 0], ["Cl", "24e", 0.2295, 0, 0]], "relaxed_in": "r²SCAN+rVV10", "starting_structure": "a guess, made by putting other elements into another crystal's structure, with its cell estimated from like compounds, by learned potentials and a fit to DFT's volumes"}, "ground_state": {"method": "r²SCAN+rVV10", "program": "dft", "energy_above_hull_meV_per_atom": 0, "magnetic_order": "antiferromagnetic"}, "notes_on_the_results": {"notes": ["In the calculated order, spins are opposed in 2/3 of the Re–Re pairs at 7.30 Å and in none at 10.33 Å. The real crystal's pattern can be another.", "It isn't an altermagnet, since a translation takes one spin's atoms to the other's, which makes the two spins' bands the same at every k-point. None of the orders that were searched is one."]}}